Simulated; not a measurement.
{"formula": "Y2ScSbO7", "space_group": "Imma", "property": "effective masses", "method": {"name": "r²SCAN without spin–orbit coupling or phonons, as the bare bands' conductivity masses, averaged over each edge's carriers at 300 K", "program": "The DFT code and BoltzTraP2 26.3.1", "known_error": "In our tests against HSE06 with spin–orbit coupling, r²SCAN's mean masses were 8% off for the electrons of 12 semiconductors and 13% off for the holes of nine, which were mostly too light."}, "notes": ["A carrier's mass is the harmonic mean over directions.", "The distance to the next band is the least at one k-point, among the states within 0.1 eV of the edge.", "Coordinates of k are in the reciprocal axes of the conventional cell.", "The remaining notes are on the crystal's structure and ground state.", "The gap in r²SCAN is typically 20 to 30% too narrow, by our tests."], "structure": {"cell": {"a": 7.274, "b": 7.374, "c": 10.327}, "sites": [["Y", "4a", 0, 0, 0], ["Y", "4c", 0.25, 0.25, 0.25], ["Sc", "4d", 0.25, 0.25, 0.75], ["Sb", "4b", 0, 0, 0.5], ["O", "4e", 0, 0.25, 0.1293], ["O", "4e", 0, 0.25, 0.4281], ["O", "4e", 0, 0.25, 0.8495], ["O", "16j", 0.2006, 0.0291, 0.6255]], "relaxed_in": "r²SCAN", "starting_structure": "a guess, made by putting other elements into another crystal's structure, and relaxing or resizing it with learned potentials"}, "values": {"electron_mass_mₑ": 0.59, "electron_masses_by_direction_mₑ": {"along c": 0.57, "along a": 0.59, "along b": 0.62}, "electron_density_of_states_mass_mₑ": 0.57, "effective_density_of_conduction_states_at_300_K_per_cm3": 1.1e+19, "conduction_bottom_at": "Γ", "distance_to_the_next_conduction_band_eV": 0.75, "hole_mass_mₑ": 1.2, "hole_masses_by_direction_mₑ": {"along a": 0.58, "along b": 2.0, "along c": 4.6}, "hole_density_of_states_mass_mₑ": 1.6, "effective_density_of_valence_states_at_300_K_per_cm3": 5e+19, "valence_top_at": "zone-boundary point k = (0, 0, 1)", "distance_to_the_next_valence_band_eV": 0.4}, "ground_state": {"method": "r²SCAN", "program": "dft", "energy_above_hull_meV_per_atom": 0, "magnetic_order": "none"}, "run_times": {"this_property": ["r²SCAN single point with band energies, 5 runs (22 atoms, 45 k-points): from 10 s (bands at 38 k-points) to 27 s (bands at 320 k-points) on 16 vCPUs (AMD EPYC), summing to 94 s.", "BoltzTraP2, band interpolation and Boltzmann transport (22 atoms, 4 bands, 402 irreducible k-points): 4 s on 4 vCPUs (Intel Xeon).", "Together these used 25 vCPU-minutes."]}}